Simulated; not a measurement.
{"film": "amorphous In–Ga oxide (In:Ga = 3:1)", "defect": "an added N₂ molecule", "method": "Plane-wave PAW DFT in our DFT code, at the one k-point (¼, ¼, ¼) and at the film's own fixed lattice. r²SCAN found the structures, with the middle of a smooth cutoff at 330 eV in the searches and then at 540 eV. HSE06, DD-PBE0 and HISS are single points at those structures, at 510 eV. DD-PBE0 has 1/ε∞ = 0.255 of exact exchange, by the film's calculated ε∞, and HISS is a double range-separated hybrid. An even number of electrons was relaxed without spin, and then tested for a lower magnetic state in r²SCAN, but not in the hybrids. \"HSE06, relaxed\" is no single point, but has each structure converged again in HSE06. At each charge DFT relaxed starting structures about the site. Where a first round of those gave a form of the wanted sort, with an even number of electrons, a learned potential proposed more. The lowest form of that sort was taken, which needn't be the lowest in the cell. Where hops were searched, it then settled, step by step, into any lower minimum that it reaches with its charge kept, either over less than 0.2 eV or, if that minimum is no hop away, by a way no higher than its lowest hop. The film wasn't annealed about it. Only whole, neutral N₂ was searched. The first starts lay within about 3.5 Å of the chosen O, and were followed wherever they relaxed to. No dispersion correction was added, which would lower a molecule's energy in the film. Its turning and rattling are treated as harmonic vibrations, which is crude in a wide void. A formation energy counts from the free molecule at rest. A site that has no such form, as one that traps nothing, has no value. Two sites that lead to one form count once. Each quantity is over the sites that have it in all the methods shown, if there are at least four, and a method that lacks over a fifth of its sites isn't shown. Any groups are by the metals about the defect's anion, or for a level or a filling about the O that was taken out.", "film's_making": "The film is modelled by 8 cubic, periodic and stoichiometric cells of 180 atoms, with no surface and no hydrogen of their own. A learned potential cooled each from a melt, at 10 K/ps from 1,900 to 700 K, at no pressure. r²SCAN relaxed the cells to zero pressure, though a cube keeps a shear stress of about 1 GPa, and aged them: it put a vacancy (neutral, and +2) or a proton at each O, or a hydride beside each metal atom, relaxed, undid that and relaxed again, and kept any form that was over 0.04 eV lower with no O–O or metal–metal bond. A wider search can still find lower ones. A sputtered or ALD film isn't made so, and its structure may differ.", "known_errors": {"levels": "At 30 sites of ten such defects in three compositions, r²SCAN's search was repeated with up to twice the starts and other random shakes. Of their 55 forms, 51 kept their energy within 0.05 eV. The other four differed by 0.3 to 0.5 eV (20 to 35% of r²SCAN's mean gap), two each way, so a search can miss a lower form. In cells four times as large, relaxed again in r²SCAN at the lower cutoff and with no new search, 55 formation energies moved by 0.13 eV, and 39 levels by 0.12 (root mean squares; both about 9% of that gap). Those of charged added O, of two holes and of two trapped electrons moved by up to 0.5. At the same structures, 16 r²SCAN levels differed in VASP by 0.04 eV, and 47 formation energies by 0.08 (root mean squares; 3 and 6% of that gap)."}, "lab_check": {"levels": "No energy or level of this defect in an amorphous film was compared with a measurement, so those and their trends with composition are unchecked."}, "density_g/cm³": 6.51, "sites": "8 in 8 cells, each an O that was chosen beside its cell's widest void", "of_which_had_their_hops_searched,_and_so_could_settle_lower": 8, "mean_gap_eV": {"r²SCAN": 1.3, "HSE06": 2.27, "DD-PBE0": 3.01, "HISS": 3.22, "HSE06, relaxed": 2.33}, "the formation energy at charge 0, in eV": {"sites": 8, "mean": {"r²SCAN": 1.35, "HSE06": 1.73, "DD-PBE0": 1.71, "HISS": 1.59, "HSE06, relaxed": 1.72}, "standard_deviation": {"r²SCAN": 0.24, "HSE06": 0.24, "DD-PBE0": 0.24, "HISS": 0.24, "HSE06, relaxed": 0.24}, "least": {"r²SCAN": 1.02, "HSE06": 1.42, "DD-PBE0": 1.39, "HISS": 1.28, "HSE06, relaxed": 1.42}, "most": {"r²SCAN": 1.72, "HSE06": 2.09, "DD-PBE0": 2.06, "HISS": 1.93, "HSE06, relaxed": 2.08}}}